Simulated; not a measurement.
{"series": "Ordered monolayers: R = 1H,1H,2H,2H-perfluorohexyl; bare Pt(111); 2.50 molecules per nm²", "what_changes": "the head", "about": "These values are gathered from the members' own records, and the series may have further members that aren't given here. A pair of members is compared in the methods that have both. The methods disagree on it if two put it in opposite orders, each by more than any stated margin, and it's otherwise too close to tell if one is within that margin. Signs are counted likewise. A percentage is null where the mean size is within the margin. Agreement between methods doesn't show that they're right.", "quantities": [{"quantity": "the energy of the equation, per molecule, in eV", "methods_and_checks": ["Plane-wave PAW DFT in VASP 6.6.1, at 0 K with no vibrations. rev-vdW-DF2 relaxed the structures, and r²SCAN+rVV10, optB88-vdW and BEEF-vdW are single points on those. These calculations missed our marks against measured monolayers, as their changes of work function are off by 69 to 87%, mostly too negative, and their energies are unchecked. A second, harder search of 55 random layers found a packing over 0.1 eV lower for 3 of them, by up to 0.3 eV (16%). It moved their changes of work function, which depend strongly on the packing, by about 0.14 eV (12%) on average, and by up to 1.6 eV."], "members": [{"member": "R–COOH → RCOO* + ½ H₂", "rev-vdW-DF2": -0.68, "r²SCAN+rVV10": -0.96, "optB88-vdW": -0.98, "BEEF-vdW": -0.37}, {"member": "R–PO(OH)₂ → RPO₃H* + ½ H₂", "rev-vdW-DF2": -1.2, "r²SCAN+rVV10": -1.53, "optB88-vdW": -1.54, "BEEF-vdW": -0.78}, {"member": "R–SH → RS* + ½ H₂", "rev-vdW-DF2": -2.11, "r²SCAN+rVV10": -2.41, "optB88-vdW": -2.31, "BEEF-vdW": -1.62}], "agreement": {"margin": 0.1, "all methods": {"on_each_member's_sign": {"agree": 3, "disagree": 0}, "on_each_pair's_order": {"agree": 3, "disagree": 0}}, "r²SCAN+rVV10 against rev-vdW-DF2": {"on_each_member's_sign": {"agree": 3, "disagree": 0}, "on_each_pair's_order": {"agree": 3, "disagree": 0}, "mean_difference": -0.303, "mean_absolute_difference_as_percent_of_the_mean_size": 22.8, "mean_absolute_difference_in_changes_between_members_as_percent_of_their_mean_size": 3.5}, "optB88-vdW against rev-vdW-DF2": {"on_each_member's_sign": {"agree": 3, "disagree": 0}, "on_each_pair's_order": {"agree": 3, "disagree": 0}, "mean_difference": -0.28, "mean_absolute_difference_as_percent_of_the_mean_size": 21.1, "mean_absolute_difference_in_changes_between_members_as_percent_of_their_mean_size": 9.8}, "BEEF-vdW against rev-vdW-DF2": {"on_each_member's_sign": {"agree": 3, "disagree": 0}, "on_each_pair's_order": {"agree": 3, "disagree": 0}, "mean_difference": 0.407, "mean_absolute_difference_as_percent_of_the_mean_size": 30.6, "mean_absolute_difference_in_changes_between_members_as_percent_of_their_mean_size": 12.6}}}, {"quantity": "the change of work function, in eV", "methods_and_checks": ["Plane-wave PAW DFT in VASP 6.6.1, at 0 K with no vibrations. rev-vdW-DF2 relaxed the structures, and r²SCAN+rVV10, optB88-vdW and BEEF-vdW are single points on those. These calculations missed our marks against measured monolayers, as their changes of work function are off by 69 to 87%, mostly too negative, and their energies are unchecked. A second, harder search of 55 random layers found a packing over 0.1 eV lower for 3 of them, by up to 0.3 eV (16%). It moved their changes of work function, which depend strongly on the packing, by about 0.14 eV (12%) on average, and by up to 1.6 eV."], "members": [{"member": "R–COOH → RCOO* + ½ H₂", "rev-vdW-DF2": -0.17, "r²SCAN+rVV10": -0.15, "optB88-vdW": -0.12, "BEEF-vdW": -0.03}, {"member": "R–PO(OH)₂ → RPO₃H* + ½ H₂", "rev-vdW-DF2": -0.23, "r²SCAN+rVV10": -0.18, "optB88-vdW": -0.18, "BEEF-vdW": -0.08}, {"member": "R–SH → RS* + ½ H₂", "rev-vdW-DF2": -0.75, "r²SCAN+rVV10": -0.72, "optB88-vdW": -0.72, "BEEF-vdW": -0.62}], "agreement": {"margin": 0.3, "all methods": {"on_each_member's_sign": {"agree": 1, "disagree": 0, "too_close_to_tell": 2}, "on_each_pair's_order": {"agree": 2, "disagree": 0, "too_close_to_tell": 1}}, "r²SCAN+rVV10 against rev-vdW-DF2": {"on_each_member's_sign": {"agree": 1, "disagree": 0, "too_close_to_tell": 2}, "on_each_pair's_order": {"agree": 2, "disagree": 0, "too_close_to_tell": 1}, "mean_difference": 0.0333, "mean_absolute_difference_as_percent_of_the_mean_size": 8.7, "mean_absolute_difference_in_changes_between_members_as_percent_of_their_mean_size": 5.2}, "optB88-vdW against rev-vdW-DF2": {"on_each_member's_sign": {"agree": 1, "disagree": 0, "too_close_to_tell": 2}, "on_each_pair's_order": {"agree": 2, "disagree": 0, "too_close_to_tell": 1}, "mean_difference": 0.0433, "mean_absolute_difference_as_percent_of_the_mean_size": 11.3, "mean_absolute_difference_in_changes_between_members_as_percent_of_their_mean_size": 3.4}, "BEEF-vdW against rev-vdW-DF2": {"on_each_member's_sign": {"agree": 1, "disagree": 0, "too_close_to_tell": 2}, "on_each_pair's_order": {"agree": 2, "disagree": 0, "too_close_to_tell": 1}, "mean_difference": 0.14, "mean_absolute_difference_as_percent_of_the_mean_size": 36.5, "mean_absolute_difference_in_changes_between_members_as_percent_of_their_mean_size": 3.4}}}]}